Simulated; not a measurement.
{"material": "I-42d AgAlSe₂(101) on P4/nmm AgLaOS(102)", "family": "junctions of semiconductors and insulators", "design": {"substrate": "AgLaOS", "film": "AgAlSe2", "fit": 1}, "method": "One abrupt interface between two stoichiometric slabs in vacuum, at 0 K, with the film strained to the substrate. Indices are on the axes of each space group's standard setting. Each crystal was relaxed beforehand in r²SCAN+rVV10 in VASP. The learned potential PET-MAD ranked its faces and endings, and with D3 chose the arrangement, and but for magnetic metals and some other magnets set the film's thinning and inner displacements and each slab's far face, which DFT holds as they are. r²SCAN+rVV10 in our DFT code (PAW, 480 eV, dipole correction) relaxed up to 6 Å on each side of the interface, and the same atoms of each slab alone, for up to three pairs of endings. The values are those of the pair with the highest work of separation less the cost of its two cuts, which is the potential's less what the bare slabs gain in DFT. Band edges are those of the unstrained bulk crystals in HSE06, plus any spin–orbit shift from r²SCAN in VASP, lined up by the atoms' potentials in each slab's middle, and followed to the interface along any field there.", "check_against_measurements": {"summary": "The valence offsets were compared with published measurements on 103 pairs, whatever face was measured, and the conduction offsets on 40, many of them derived from measured gaps. They were 0.91 and 0.93 eV off (root mean square). Half of the valence offsets were within 0.38 eV, but 19 missed by over 1 eV, and the worst by 3.9 eV. Sorted afterwards, those with a face that is said to be made neutral by a partly filled plane, or with a warning of a field, did no better than predicting no change, and those with a gap of over 6 eV were about 1.2 eV off. The work and the dipole are unchecked. About a fifth of the library was added after this comparison: most of its magnets, ordered alloys and semimetals, every crystal of over 24 atoms, and those with Pr, Nd or a noble gas.", "properties": {"valence offset": {"bar": "missed, with a mean error in a change of 0.92 eV, against a bar of 0.35 and 1.76 for predicting no change", "least_change_taken_as_resolved": "0.95 eV"}, "conduction offset": {"bar": "missed, with a mean error in a change of 0.70 eV, against a bar of 0.35 and 1.42 for predicting no change", "least_change_taken_as_resolved": "0.95 eV"}}}, "known_limit": "Our DFT code often warns that a k-mesh, which is shifted off Γ, lacks the crystal's symmetry. For 107 bulk crystals with that warning, the HSE06 gaps were within 0.1 eV of VASP's. Its effect on the slabs is untested.", "warnings": ["Nothing tests how far the two crystals would react in time, or whether this interface could be grown. Other faces, endings or oxygen contents can give very different values."], "caution": "Some of these results are doubtful; see the notes after them.", "substrate": {"formula": "AgLaOS", "space_group": "P4/nmm", "lattice_lengths_A": [4.052, 4.052, 9.009], "face": "(102)", "cells_in_the_ending": 1, "outer_planes_before_relaxing": "AgO, S at 0.3 Å, La₂ at 0.8 Å, S at 1.2 Å", "on_the_relaxed_bare_face": "each element's outermost atom lies at a depth of 0.0 Å for O, 0.1 Å for Ag, 0.1 Å for S and 0.7 Å for La", "hse06_gap_eV": 2.39, "r2scan_rvv10_gap_without_spin_orbit_coupling_eV": 1.77, "spin_orbit_coupling_included": true, "bare_ionisation_energy_eV": 5.15, "bare_electron_affinity_eV": 2.75}, "film": {"formula": "AgAlSe2", "space_group": "I-42d", "lattice_lengths_A": [5.976, 5.976, 10.875], "face": "(101)", "cells_in_the_ending": 1, "outer_planes_before_relaxing": "Se, Al at 0.5 Å, Se at 1.1 Å, Al at 1.8 Å", "on_the_relaxed_bare_face": "each element's outermost atom lies at a depth of 0.0 Å for Se, 1.1 Å for Al and 3.0 Å for Ag", "note": "The lattice lengths are the unstrained crystal's, and the bare levels the strained film's.", "hse06_gap_eV": 2.31, "r2scan_rvv10_gap_without_spin_orbit_coupling_eV": 1.78, "spin_orbit_coupling_included": true, "bare_ionisation_energy_eV": 6.39, "bare_electron_affinity_eV": 4.07}, "fit": "4 cells of AgAlSe₂(101) on 3 of AgLaOS(102), with [010] along [20-1], in 147.3 Å² and 272 atoms; the film is strained by +1.4% and −2.0% in the plane and +0.2% along its normal", "values": {"valence_offset_eV": -0.35, "conduction_offset_eV": -0.43, "work_of_separation_J_per_m2": 0.71, "shortest_distance_across_A": 1.74, "interface_dipole_eV": 0.89, "alignment": "staggered (type II), with the lower conduction edge in AgAlSe₂ and the higher valence edge in AgLaOS"}, "standard_errors": {}, "definitions": {"valence_offset_eV": "The film's valence edge less the substrate's.", "conduction_offset_eV": "The film's conduction edge less the substrate's.", "work_of_separation_J_per_m2": "The energy to part the interface into two relaxed slabs, with the film still strained.", "shortest_distance_across_A": "The shortest distance between an atom of the substrate and one of the film.", "interface_dipole_eV": "How far joining raises the film's levels against the substrate's, from where a common vacuum level puts them."}, "search": ["the learned potential PET-MAD, with D3's dispersion, relaxed 32 placings of 2 pairs of endings, and has a work of separation of 0.73 J/m² for this one", "AgLaOS ends, before relaxing and in one cell of its face, in AgO, S at 0.3 Å, La₂ at 0.8 Å, S at 1.2 Å", "AgAlSe₂ ends, before relaxing and in one cell of its face, in Se, Al at 0.5 Å, Se at 1.1 Å, Al at 1.8 Å"], "other_endings": ["in the same DFT with AgAlSe₂ ending in Ag, Se at 0.7 Å, Ag at 1.3 Å, Se at 2.2 Å, which ranks 0.10 J/m² behind: valence offset −0.22 eV, conduction offset −0.30 eV, dipole +0.80 eV and work of separation 0.61 J/m², with a bare ionisation energy of 6.17 eV for AgAlSe₂ and Ag–O nearest across (its joined cell's furthest atom, of Ag, moved 2.59 Å; less sure, for a rearranged joined cell and a rearranged bare slab)"], "bonding": "shortest distance across 1.74 Å (Al–O, the film's atom first); contacts within 1.17 times their covalent radii and 0.7 Å of both atoms' shortest: Al–O 0.7 per nm² at 1.74 Å, Al–S 0.7 per nm² at 2.27 Å, Se–Ag 2.0 per nm² at 2.71–2.75 Å, Al–Ag 0.7 per nm² at 2.75 Å, Se–La 3.4 per nm² at 3.11–3.75 Å", "structure": {"cell_A": [[0.0, 12.118, 0.0], [-12.156, 0.0, 0.0], [0.0, 0.0, 51.2]], "symbols": "Ag O S La La S Ag O Ag O S La La S Ag O Ag O S La La S Ag O Ag O S La La S Ag O Ag O S La La S Ag O Ag O S La La S Ag O Ag O S La La S Ag O Ag O S La La S Ag O Ag O S La La S Ag O Ag O S La La S Ag O Ag O S La La S Ag O Ag O S La La S Ag O Ag O S La La S Ag O Ag O S La La S Ag O Ag O S La La S Ag O Ag O S La La S Ag O Ag O S La La S Ag O Ag O S La La S Ag O Ag Se Ag Se Al Se Al Se Ag Se Ag Se Al Se Al Se Ag Se Ag Se Al Se Al Se Ag Se Ag Se Al Se Al Se Ag Se Ag Se Al Se Al Se Ag Se Ag Se Al Se Al Se Ag Se Ag Se Al Se Al Se Ag Se Ag Se Al Se Al Se Ag Se Ag Se Al Se Al Se Ag Se Ag Se Al Se Al Se Ag Se Ag Se Al Se Al Se Ag Se Ag Se Al Se Al Se Ag Se Ag Se Al Se Al Se Ag Se Ag Se Al Se Al Se Ag Se Ag Se Al Se Al Se Ag Se Ag Se Al Se Al Se", "substrate_atoms": 144, "positions_from_the_learned_potential_A": [[-8.1, 10.71, 6.93], [-8.1, 4.63, 6.63], [-8.1, 1.23, 6.89], [-8.1, 6.86, 7.36], [-6.08, 3.72, 7.36], [-6.08, 9.27, 7.49], [-6.08, 0.14, 8.08], [-6.08, 5.94, 8.11], [-8.1, 1.32, 9.59], [-8.1, 7.31, 9.62], [-8.1, 3.93, 9.93], [-8.11, 9.61, 10.26], [-6.08, 6.4, 10.47], [-6.08, 12.06, 10.74], [-6.08, 2.6, 11.1], [-6.08, 8.68, 11.07], [-8.1, 3.99, 12.58], [-8.1, 10.05, 12.58], [-8.1, 6.64, 12.93], [-8.1, 0.2, 13.27], [-6.08, 9.13, 13.41], [-6.08, 2.7, 13.75], [-6.08, 5.34, 14.09], [-6.08, 11.4, 14.09], [-8.1, 6.7, 15.6], [-8.1, 0.64, 15.6], [-8.1, 9.35, 15.94], [-8.1, 2.91, 16.28], [-6.08, 11.84, 16.42], [-6.08, 5.41, 16.76], [-6.08, 8.05, 17.1], [-6.08, 1.99, 17.1], [-8.21, 9.47, 18.69], [-8.11, 3.37, 18.59], [-8.04, 12.07, 18.97], [-8.15, 5.62, 19.3], [-6.1, 2.44, 19.44], [-6.11, 8.2, 19.81], [-6.08, 10.86, 20.13], [-6.13, 4.76, 20.12], [-8.17, 0.02, 21.91], [-8.21, 6.07, 21.74], [-8.16, 2.6, 21.91], [-8.06, 8.31, 22.39], [-6.1, 5.19, 22.41], [-5.83, 10.99, 22.96], [-5.99, 1.51, 23.11], [-6.05, 7.41, 22.99], [-4.05, 10.71, 6.93], [-4.05, 4.63, 6.63], [-4.05, 1.23, 6.89], [-4.05, 6.86, 7.36], [-2.03, 3.72, 7.36], [-2.02, 9.27, 7.49], [-2.02, 0.14, 8.08], [-2.03, 5.94, 8.11], [-4.05, 1.32, 9.59], [-4.05, 7.31, 9.62], [-4.05, 3.93, 9.93], [-4.05, 9.61, 10.26], [-2.03, 6.4, 10.47], [-2.02, 12.06, 10.74], [-2.03, 2.6, 11.1], [-2.03, 8.68, 11.07], [-4.05, 3.99, 12.58], [-4.05, 10.05, 12.58], [-4.05, 6.64, 12.93], [-4.05, 0.2, 13.27], [-2.03, 9.13, 13.41], [-2.03, 2.7, 13.75], [-2.03, 5.34, 14.09], [-2.03, 11.4, 14.09], [-4.05, 6.7, 15.6], [-4.05, 0.64, 15.6], [-4.05, 9.35, 15.94], [-4.05, 2.91, 16.28], [-2.03, 11.84, 16.42], [-2.03, 5.41, 16.76], [-2.03, 8.05, 17.1], [-2.03, 1.99, 17.1], [-4.0, 9.46, 18.67], [-4.07, 3.36, 18.6], [-4.1, 12.08, 18.93], [-4.05, 5.61, 19.26], [-2.04, 2.43, 19.43], [-2.04, 8.02, 19.66], [-1.91, 11.04, 19.95], [-2.01, 4.69, 20.07], [-3.83, 0.14, 21.75], [-4.07, 6.03, 21.6], [-4.02, 2.71, 21.94], [-4.0, 8.31, 22.25], [-2.01, 5.19, 22.36], [-2.05, 10.58, 22.37], [-2.07, 1.82, 23.28], [-2.01, 7.44, 22.85], [-12.15, 10.71, 6.93], [-12.15, 4.63, 6.63], [-12.15, 1.23, 6.89], [-0.0, 6.86, 7.36], [-10.13, 3.72, 7.36], [-10.13, 9.27, 7.49], [-10.13, 0.14, 8.08], [-10.13, 5.94, 8.11], [-0.0, 1.32, 9.59], [-12.16, 7.31, 9.62], [-12.15, 3.93, 9.93], [-0.0, 9.61, 10.26], [-10.13, 6.4, 10.47], [-10.13, 12.06, 10.74], [-10.13, 2.6, 11.1], [-10.13, 8.68, 11.07], [0.0, 3.99, 12.58], [0.0, 10.05, 12.58], [0.0, 6.64, 12.93], [0.0, 0.2, 13.27], [-10.13, 9.13, 13.41], [-10.13, 2.7, 13.75], [-10.13, 5.34, 14.09], [-10.13, 11.4, 14.09], [0.0, 6.7, 15.6], [0.0, 0.64, 15.6], [0.0, 9.35, 15.94], [0.0, 2.91, 16.28], [-10.13, 11.84, 16.42], [-10.13, 5.41, 16.76], [-10.13, 8.05, 17.1], [-10.13, 1.99, 17.1], [-12.11, 9.41, 18.67], [-12.15, 3.33, 18.62], [-12.11, 12.08, 18.8], [-12.15, 5.61, 19.22], [-10.13, 2.4, 19.44], [-10.13, 8.04, 19.76], [-10.23, 11.04, 20.12], [-10.13, 4.68, 20.12], [-12.13, 12.08, 22.11], [-12.11, 6.06, 21.55], [-12.01, 2.58, 22.18], [-0.11, 8.4, 22.1], [-10.22, 5.07, 22.41], [-10.05, 10.6, 22.58], [-10.04, 1.55, 23.47], [-10.39, 7.48, 23.44], [-10.13, 10.13, 43.98], [-11.61, 8.25, 44.57], [-0.71, 10.05, 43.19], [-9.18, 5.96, 42.7], [-11.1, 7.44, 42.42], [-0.78, 0.02, 41.64], [-2.7, 7.35, 41.0], [-10.55, 8.86, 40.54], [-0.36, 10.4, 39.68], [-2.23, 8.63, 39.04], [-10.15, 7.38, 38.39], [-12.12, 11.89, 37.53], [-1.75, 7.35, 37.07], [-9.7, 9.08, 36.41], [-11.58, 10.38, 35.76], [-1.21, 8.86, 35.3], [-9.26, 7.37, 34.43], [-11.12, 5.6, 33.79], [-0.82, 7.38, 33.15], [-8.86, 8.86, 32.28], [-10.64, 10.38, 31.83], [-0.36, 9.08, 31.16], [-2.25, 10.38, 30.51], [-10.1, 5.83, 30.05], [-11.96, 7.57, 29.01], [-1.91, 11.54, 28.46], [-9.83, 10.45, 27.77], [-11.7, 8.89, 26.7], [-1.51, 10.33, 26.38], [-8.96, 5.84, 25.82], [-10.79, 7.22, 25.12], [-0.92, 0.07, 25.03], [-4.06, 1.04, 43.98], [-5.53, 11.28, 44.57], [-6.79, 0.96, 43.19], [-3.11, 8.99, 42.7], [-5.03, 10.46, 42.42], [-6.86, 3.05, 41.64], [-8.78, 10.38, 41.0], [-4.47, 11.89, 40.54], [-6.44, 1.31, 39.68], [-8.3, 11.66, 39.04], [-4.08, 10.41, 38.39], [-6.04, 2.8, 37.53], [-7.82, 10.38, 37.07], [-3.62, 12.1, 36.41], [-5.5, 1.29, 35.76], [-7.29, 11.89, 35.3], [-3.18, 10.4, 34.43], [-5.04, 8.63, 33.79], [-6.9, 10.41, 33.15], [-2.79, 11.89, 32.28], [-4.56, 1.29, 31.83], [-6.44, 12.1, 31.16], [-8.32, 1.29, 30.51], [-4.03, 8.86, 30.05], [-5.99, 10.45, 29.1], [-7.74, 2.63, 28.64], [-3.59, 1.44, 27.79], [-5.6, 12.01, 26.97], [-7.41, 1.4, 26.64], [-3.44, 9.18, 25.52], [-5.53, 10.43, 25.14], [-6.77, 3.12, 25.12], [-10.13, 4.07, 43.98], [-11.61, 2.19, 44.57], [-0.71, 3.99, 43.19], [-9.18, 12.02, 42.7], [-11.1, 1.38, 42.42], [-0.78, 6.08, 41.64], [-2.7, 1.29, 41.0], [-10.55, 2.8, 40.54], [-0.36, 4.34, 39.68], [-2.23, 2.57, 39.04], [-10.15, 1.32, 38.39], [-12.12, 5.83, 37.53], [-1.75, 1.29, 37.07], [-9.7, 3.02, 36.41], [-11.58, 4.32, 35.76], [-1.21, 2.81, 35.3], [-9.26, 1.31, 34.43], [-11.12, 11.66, 33.79], [-0.82, 1.32, 33.15], [-8.86, 2.8, 32.28], [-10.64, 4.32, 31.83], [-0.36, 3.02, 31.16], [-2.25, 4.32, 30.51], [-10.1, 11.89, 30.05], [-0.1, 1.09, 29.3], [-1.77, 5.72, 28.61], [-9.46, 4.48, 27.94], [-11.56, 2.92, 27.51], [-1.15, 4.36, 26.78], [-9.24, 0.19, 25.68], [-11.32, 1.2, 25.99], [-0.31, 5.52, 24.94], [-4.06, 7.1, 43.98], [-5.53, 5.22, 44.57], [-6.79, 7.02, 43.19], [-3.11, 2.93, 42.7], [-5.03, 4.41, 42.42], [-6.86, 9.11, 41.64], [-8.78, 4.32, 41.0], [-4.47, 5.83, 40.54], [-6.44, 7.37, 39.68], [-8.3, 5.6, 39.04], [-4.08, 4.35, 38.39], [-6.04, 8.86, 37.53], [-7.82, 4.32, 37.07], [-3.62, 6.05, 36.41], [-5.5, 7.35, 35.76], [-7.29, 5.83, 35.3], [-3.18, 4.34, 34.43], [-5.04, 2.57, 33.79], [-6.9, 4.35, 33.15], [-2.79, 5.83, 32.28], [-4.56, 7.35, 31.83], [-6.44, 6.05, 31.16], [-8.32, 7.35, 30.51], [-4.03, 2.81, 30.05], [-5.81, 4.53, 29.0], [-7.93, 8.68, 28.63], [-3.26, 7.81, 27.77], [-5.31, 6.24, 27.03], [-7.41, 7.38, 26.69], [-2.96, 3.12, 25.81], [-5.04, 3.99, 26.43], [-7.58, 9.25, 25.3]], "relaxed_positions_A": [[-8.1, 10.71, 6.93], [-8.1, 4.63, 6.63], [-8.1, 1.23, 6.89], [-8.1, 6.86, 7.36], [-6.08, 3.72, 7.36], [-6.08, 9.27, 7.49], [-6.08, 0.14, 8.08], [-6.08, 5.94, 8.11], [-8.1, 1.32, 9.59], [-8.1, 7.31, 9.62], [-8.1, 3.93, 9.93], [-8.11, 9.61, 10.26], [-6.08, 6.4, 10.47], [-6.08, 12.06, 10.74], [-6.08, 2.6, 11.1], [-6.08, 8.68, 11.07], [-8.1, 3.99, 12.58], [-8.1, 10.05, 12.58], [-8.1, 6.64, 12.93], [-8.1, 0.2, 13.27], [-6.08, 9.13, 13.41], [-6.08, 2.7, 13.75], [-6.08, 5.34, 14.09], [-6.08, 11.4, 14.09], [-8.1, 6.7, 15.6], [-8.1, 0.64, 15.6], [-8.1, 9.35, 15.94], [-8.1, 2.91, 16.28], [-6.08, 11.84, 16.42], [-6.08, 5.41, 16.76], [-6.08, 8.05, 17.1], [-6.08, 1.99, 17.1], [-8.2, 9.45, 18.66], [-8.11, 3.37, 18.6], [-8.06, 12.05, 19.0], [-8.15, 5.62, 19.3], [-6.09, 2.43, 19.44], [-6.1, 8.18, 19.83], [-6.1, 10.8, 20.13], [-6.12, 4.75, 20.13], [-8.22, 0.03, 21.78], [-8.21, 6.08, 21.77], [-8.16, 2.62, 21.95], [-8.04, 8.31, 22.44], [-6.1, 5.17, 22.41], [-5.83, 10.95, 23.03], [-6.03, 1.44, 23.03], [-6.04, 7.4, 23.03], [-4.05, 10.71, 6.93], [-4.05, 4.63, 6.63], [-4.05, 1.23, 6.89], [-4.05, 6.86, 7.36], [-2.03, 3.72, 7.36], [-2.02, 9.27, 7.49], [-2.02, 0.14, 8.08], [-2.03, 5.94, 8.11], [-4.05, 1.32, 9.59], [-4.05, 7.31, 9.62], [-4.05, 3.93, 9.93], [-4.05, 9.61, 10.26], [-2.03, 6.4, 10.47], [-2.02, 12.06, 10.74], [-2.03, 2.6, 11.1], [-2.03, 8.68, 11.07], [-4.05, 3.99, 12.58], [-4.05, 10.05, 12.58], [-4.05, 6.64, 12.93], [-4.05, 0.2, 13.27], [-2.03, 9.13, 13.41], [-2.03, 2.7, 13.75], [-2.03, 5.34, 14.09], [-2.03, 11.4, 14.09], [-4.05, 6.7, 15.6], [-4.05, 0.64, 15.6], [-4.05, 9.35, 15.94], [-4.05, 2.91, 16.28], [-2.03, 11.84, 16.42], [-2.03, 5.41, 16.76], [-2.03, 8.05, 17.1], [-2.03, 1.99, 17.1], [-4.01, 9.46, 18.64], [-4.06, 3.36, 18.61], [-4.09, 12.07, 18.95], [-4.05, 5.61, 19.27], [-2.04, 2.41, 19.43], [-2.04, 8.03, 19.68], [-1.89, 10.94, 19.99], [-2.0, 4.69, 20.09], [-3.94, 0.05, 21.65], [-4.06, 6.02, 21.63], [-4.01, 2.7, 21.97], [-4.0, 8.31, 22.26], [-2.01, 5.17, 22.38], [-2.04, 10.62, 22.44], [-2.1, 1.61, 23.16], [-2.01, 7.43, 22.88], [-12.15, 10.71, 6.93], [-12.15, 4.63, 6.63], [-12.15, 1.23, 6.89], [-0.0, 6.86, 7.36], [-10.13, 3.72, 7.36], [-10.13, 9.27, 7.49], [-10.13, 0.14, 8.08], [-10.13, 5.94, 8.11], [-0.0, 1.32, 9.59], [-12.16, 7.31, 9.62], [-12.15, 3.93, 9.93], [-0.0, 9.61, 10.26], [-10.13, 6.4, 10.47], [-10.13, 12.06, 10.74], [-10.13, 2.6, 11.1], [-10.13, 8.68, 11.07], [0.0, 3.99, 12.58], [0.0, 10.05, 12.58], [0.0, 6.64, 12.93], [0.0, 0.2, 13.27], [-10.13, 9.13, 13.41], [-10.13, 2.7, 13.75], [-10.13, 5.34, 14.09], [-10.13, 11.4, 14.09], [0.0, 6.7, 15.6], [0.0, 0.64, 15.6], [0.0, 9.35, 15.94], [0.0, 2.91, 16.28], [-10.13, 11.84, 16.42], [-10.13, 5.41, 16.76], [-10.13, 8.05, 17.1], [-10.13, 1.99, 17.1], [-12.13, 9.39, 18.61], [-12.15, 3.33, 18.63], [-12.12, 12.07, 18.83], [-12.15, 5.61, 19.23], [-10.12, 2.39, 19.45], [-10.13, 8.05, 19.78], [-10.27, 10.91, 20.14], [-10.13, 4.68, 20.14], [-12.09, 12.07, 22.08], [-12.11, 6.06, 21.58], [-11.99, 2.56, 22.23], [-0.1, 8.38, 22.12], [-10.21, 5.07, 22.42], [-10.03, 10.61, 22.63], [-10.04, 1.52, 23.47], [-10.39, 7.48, 23.5], [-10.13, 10.12, 44.05], [-11.6, 8.24, 44.63], [-0.71, 10.04, 43.25], [-9.18, 5.96, 42.76], [-11.1, 7.43, 42.49], [-0.78, 0.01, 41.71], [-2.7, 7.35, 41.06], [-10.54, 8.85, 40.61], [-0.36, 10.39, 39.74], [-2.22, 8.62, 39.1], [-10.15, 7.38, 38.45], [-12.12, 11.88, 37.59], [-1.74, 7.35, 37.14], [-9.7, 9.07, 36.47], [-11.58, 10.38, 35.82], [-1.2, 8.86, 35.36], [-9.26, 7.36, 34.5], [-11.12, 5.59, 33.85], [-0.81, 7.38, 33.21], [-8.86, 8.85, 32.35], [-10.64, 10.37, 31.89], [-0.36, 9.07, 31.23], [-2.24, 10.38, 30.57], [-10.1, 5.83, 30.12], [-11.96, 7.57, 29.05], [-1.87, 11.52, 28.53], [-9.8, 10.49, 27.8], [-11.66, 8.9, 26.75], [-1.46, 10.34, 26.43], [-8.94, 5.85, 25.87], [-10.78, 7.21, 25.17], [-0.94, 0.13, 25.12], [-4.05, 1.03, 44.05], [-5.52, 11.27, 44.63], [-6.78, 0.96, 43.25], [-3.1, 8.99, 42.76], [-5.02, 10.46, 42.49], [-6.86, 3.04, 41.71], [-8.77, 10.37, 41.06], [-4.47, 11.88, 40.61], [-6.44, 1.3, 39.74], [-8.3, 11.65, 39.1], [-4.07, 10.41, 38.45], [-6.04, 2.79, 37.59], [-7.82, 10.37, 37.14], [-3.62, 12.1, 36.47], [-5.5, 1.29, 35.82], [-7.28, 11.89, 35.36], [-3.18, 10.39, 34.5], [-5.04, 8.62, 33.85], [-6.89, 10.41, 33.21], [-2.78, 11.88, 32.35], [-4.56, 1.29, 31.89], [-6.44, 12.1, 31.23], [-8.32, 1.29, 30.57], [-4.02, 8.86, 30.12], [-5.99, 10.44, 29.14], [-7.73, 2.61, 28.68], [-3.51, 1.41, 27.87], [-5.56, 12.01, 27.03], [-7.37, 1.4, 26.67], [-3.38, 9.17, 25.57], [-5.47, 10.43, 25.2], [-6.71, 3.1, 25.13], [-10.13, 4.06, 44.05], [-11.6, 2.19, 44.63], [-0.71, 3.98, 43.25], [-9.18, 12.02, 42.76], [-11.1, 1.37, 42.49], [-0.78, 6.07, 41.71], [-2.7, 1.29, 41.06], [-10.54, 2.79, 40.61], [-0.36, 4.33, 39.74], [-2.22, 2.56, 39.1], [-10.15, 1.32, 38.45], [-12.12, 5.82, 37.59], [-1.74, 1.29, 37.14], [-9.7, 3.01, 36.47], [-11.58, 4.32, 35.82], [-1.2, 2.8, 35.36], [-9.26, 1.3, 34.5], [-11.12, 11.65, 33.85], [-0.81, 1.32, 33.21], [-8.86, 2.79, 32.35], [-10.64, 4.32, 31.89], [-0.36, 3.01, 31.23], [-2.24, 4.32, 30.57], [-10.1, 11.89, 30.12], [-0.1, 1.13, 29.33], [-1.75, 5.7, 28.68], [-9.43, 4.49, 27.99], [-11.52, 2.91, 27.52], [-1.15, 4.35, 26.83], [-9.19, 0.19, 25.69], [-11.27, 1.26, 25.92], [-0.34, 5.55, 25.0], [-4.05, 7.09, 44.05], [-5.52, 5.21, 44.63], [-6.78, 7.01, 43.25], [-3.1, 2.93, 42.76], [-5.02, 4.4, 42.49], [-6.86, 9.1, 41.71], [-8.77, 4.32, 41.06], [-4.47, 5.82, 40.61], [-6.44, 7.36, 39.74], [-8.3, 5.59, 39.1], [-4.07, 4.35, 38.45], [-6.04, 8.85, 37.59], [-7.82, 4.32, 37.14], [-3.62, 6.04, 36.47], [-5.5, 7.35, 35.82], [-7.28, 5.83, 35.36], [-3.18, 4.33, 34.5], [-5.04, 2.56, 33.85], [-6.89, 4.35, 33.21], [-2.78, 5.82, 32.35], [-4.56, 7.35, 31.89], [-6.44, 6.04, 31.23], [-8.32, 7.35, 30.57], [-4.02, 2.8, 30.12], [-5.85, 4.51, 29.08], [-7.95, 8.68, 28.7], [-3.2, 7.83, 27.82], [-5.31, 6.23, 27.18], [-7.41, 7.38, 26.76], [-2.97, 3.11, 25.87], [-5.04, 4.03, 26.44], [-7.52, 9.25, 25.37]], "largest_force_eV_per_A": 0.03}, "notes_on_the_results": {"warnings": ["Alone, the slab of AgLaOS has rearranged, moving an atom of Ag by 1.6 Å. Its bare levels are that slab's, and the work is measured against it."]}, "run_times": ["structure search with the learned potential PET-MAD and D3 (272 atoms): 538 s on 16 vCPUs (AMD EPYC).", "r²SCAN+rVV10 potentials and edges of a bulk crystal in our DFT code, 2 runs (8 atoms): 6 to 13 s each on 16 vCPUs (AMD EPYC, Intel Xeon).", "HSE06 band edges of a bulk crystal in our DFT code, 2 runs (8 atoms): 9 to 17 s each on 16 vCPUs (AMD EPYC, Intel Xeon).", "r²SCAN+rVV10 relaxation of a slab in our DFT code, 5 runs (128 to 272 atoms): 130 to 2,153 s each on 16 vCPUs (AMD EPYC).", "r²SCAN+rVV10 single point of a slab in our DFT code, 5 runs (128 to 272 atoms): 88 to 616 s each on 16 vCPUs (AMD EPYC, Intel Xeon)."]}